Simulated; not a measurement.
{"formula": "La6IrTe5", "space_group": "C2/m", "property": "orbital make-up of the electronic states", "method": {"name": "r²SCAN+rVV10, with Löwdin's projections of the states", "program": "our DFT code", "known_error": "In our tests on 61 crystals, our DFT code and VASP agreed within 0.05 eV on a centre and 1 point on a share nine times in ten, but another choice of orbitals often changes a share by 10 to 60% of itself, and typically moves a centre by 0.1 eV, or by 0.3 for an early metal's d and 0.7 for a metal's p."}, "notes": ["Our DFT code projects the states on free atoms' orbitals, made orthogonal by Löwdin's method, and our own script averages over energy, so counts and shares are approximate.", "A shell's centre is the mean energy of the middle 80% of its filled states, over all its element's atoms, and its marks are the means around their 10% and 90% points. Its count includes its share of the bonds, so a formally empty shell has one too.", "Energies are from the Fermi level, and states are counted down to −12 eV, or −17 for La 5d, Te 5s and Te 5p. A shell may have gaps between its marks, so its centre is a mean and needn't be a level. Weight in a distant band can pull a mark far out, and the centre too.", "Densities of states are of both spins, and are converged to about 5%, except beside narrow peaks and in dips. Those at the Fermi level are averaged over about 0.1 eV, so beside a steep edge they take in its tail.", "The rest of the states lies in shells that aren't named, such as most elements' outer s, or in no orbital, as between the atoms. Most metals' empty p shells aren't projected on, so their neighbours' counts and shares take in part of that weight.", "The d shell of La is wide enough to take in part of the neighbours' states, so its weight in the filled states and at the Fermi level can be too high.", "The f shell of La is empty in the free atom, so its count is mixed in from other states, and its weight in the filled states and at the Fermi level depends much on the projection.", "These states are calculated without spin–orbit coupling, which would split Ir 5d and Te 5p."], "caution": "The crystal's structure or ground state is in some doubt; see the notes after the results.", "structure": {"cell": {"a": 7.913, "b": 13.603, "c": 7.85, "beta": 109.42}, "sites": [["La", "4i", 0.2224, 0, 0.7644], ["La", "8j", 0.2257, 0.1509, 0.227], ["Ir", "2a", 0, 0, 0], ["Te", "2d", 0, 0.5, 0.5], ["Te", "4g", 0, 0.3355, 0], ["Te", "4h", 0, 0.1795, 0.5]], "relaxed_in": "r²SCAN+rVV10", "starting_structure": "a guess, made by putting other elements into another crystal's structure, and relaxing or resizing it with learned potentials"}, "values": {"filled_shells": {"La 5d": {"electrons_per_atom": 2.1, "centre_eV": -2.78, "lower_mark_eV": null, "upper_mark_eV": -0.2}, "La 4f": {"electrons_per_atom": 0.2, "centre_eV": -2.34, "lower_mark_eV": -3.9, "upper_mark_eV": -0.2}, "Ir 5d": {"electrons_per_atom": 7.9, "centre_eV": -2.75, "lower_mark_eV": -3.2, "upper_mark_eV": -2.4}, "Te 5s": {"electrons_per_atom": 1.6, "centre_eV": -11.95, "lower_mark_eV": -12.2, "upper_mark_eV": -11.7}, "Te 5p": {"electrons_per_atom": 4.4, "centre_eV": -3.66, "lower_mark_eV": -4.6, "upper_mark_eV": -2.7}}, "states_at_the_fermi_level_per_eV_per_atom": 0.58, "mean_states_per_eV_per_atom_in_ranges_from_the_fermi_level": {"−1.5 to 0 eV": 0.28, "−0.3 to 0 eV": 0.65, "0 to 0.3 eV": 0.54, "0 to 1.5 eV": 1.0}, "shares_at_the_fermi_level_percent": {"La 5d": 73, "La 4f": 8, "Te 5p": 5, "Ir 5d": 3, "the rest": 12}, "states_at_the_fermi_level_per_eV_per_atom_of_its_element": {"La 5d": 0.84, "La 4f": 0.093, "Ir 5d": 0.19, "Te 5s": 0.003, "Te 5p": 0.066}}, "ground_state": {"method": "r²SCAN+rVV10", "program": "our DFT code", "energy_above_hull_meV_per_atom": 0, "magnetic_order": "ferromagnetic", "kind_of_order_is_decided_in_this_method": false}, "notes_on_the_results": {"notes": ["Part of La 5d lies far down, among the s bands, which pull its lower mark down to −7.1 eV, so that isn't given as a value.", "Within 1.5 eV of the Fermi level the density of states, per eV and atom and averaged over about 0.1 eV, is highest (3.32) at the upper end of that range. Unaveraged, it is under 0.002, as in a gap or a very light band, from about −2.28 to −0.73 eV.", "The remaining notes are on the crystal's structure and ground state.", "The magnetic order is undecided, since the lowest states are too close to rank with confidence. DFT often gives a metal weak moments that the real one lacks, so this one's may not be real."]}, "run_times": {"this_property": ["Our DFT code, r²SCAN+rVV10 single point with density of states (12 atoms, 180 k-points, 900-point k-mesh for the density of states, spin-polarised): 3.2 min on 16 vCPUs (AMD EPYC)."]}}